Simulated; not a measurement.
{"formula": "Eu2Cl5", "space_group": "C2/c", "property": "orbital make-up of the electronic states", "method": {"name": "r²SCAN+rVV10, with Löwdin's projections of the states", "program": "our DFT code", "known_error": "In our tests on 61 crystals, our DFT code and VASP agreed within 0.05 eV on a centre and 1 point on a share nine times in ten, but another choice of orbitals often changes a share by 10 to 60% of itself, and typically moves a centre by 0.1 eV, or by 0.3 for an early metal's d and 0.7 for a metal's p."}, "notes": ["Our DFT code projects the states on free atoms' orbitals, made orthogonal by Löwdin's method, and our own script averages over energy, so counts and shares are approximate.", "A shell's centre is the mean energy of the middle 80% of its filled states, over all its element's atoms, and its marks are the means around their 10% and 90% points. Its count includes its share of the bonds, so a formally empty shell has one too.", "Energies are from the Fermi level, and states are counted down to −12 eV, or −17 for Eu 5d and Cl 3p. A shell may have gaps between its marks, so its centre is a mean and needn't be a level. Weight in a distant band can pull a mark far out, and the centre too.", "Densities of states are of both spins, and are converged to about 5%, except beside narrow peaks and in dips. Those at the Fermi level are averaged over about 0.1 eV, so beside a steep edge they take in its tail.", "The rest of the states lies in shells that aren't named, such as most elements' outer s, or in no orbital, as between the atoms. Most metals' empty p shells aren't projected on, so their neighbours' counts and shares take in part of that weight.", "The d shell of Eu is wide enough to take in part of the neighbours' states, so its weight in the filled states and at the Fermi level can be too high.", "These states are calculated without spin–orbit coupling, which would split Eu 4f.", "The remaining notes are on the crystal's structure and ground state.", "r²SCAN can make the volume of a compound of divalent Eu 5% too small."], "caution": "The crystal's structure or ground state is in some doubt; see the notes after the results.", "values": {"filled_shells": {"Eu 5d": {"electrons_per_atom": 1.4, "centre_eV": null, "lower_mark_eV": null, "upper_mark_eV": -2.4}, "Eu 4f": {"electrons_per_atom": 6.5, "centre_eV": -0.67, "lower_mark_eV": -1.1, "upper_mark_eV": -0.3}, "Cl 3p": {"electrons_per_atom": 5.4, "centre_eV": -2.92, "lower_mark_eV": -4.3, "upper_mark_eV": -1.8}}, "states_at_the_fermi_level_per_eV_per_atom": 1.48, "mean_states_per_eV_per_atom_in_ranges_from_the_fermi_level": {"−1.5 to 0 eV": 1.28, "−0.3 to 0 eV": 0.48, "0 to 0.3 eV": 0.48, "0 to 1.5 eV": 0.095}, "shares_at_the_fermi_level_percent": {"Eu 4f": 95, "Cl 3p": 4, "the rest": 1}, "states_at_the_fermi_level_per_eV_per_atom_of_its_element": {"Eu 5d": 0.023, "Eu 4f": 4.92, "Cl 3p": 0.081}}, "structure": {"cell": {"a": 15.248, "b": 6.39, "c": 7.245, "beta": 98.02}, "sites": [["Eu", "8f", 0.1135, 0.2242, 0.0855], ["Cl", "4e", 0, 0.9251, 0.25], ["Cl", "8f", 0.0861, 0.3761, 0.4319], ["Cl", "8f", 0.2183, 0.0795, 0.8196]], "relaxed_in": "r²SCAN+rVV10", "starting_structure": "a guess, made by putting other elements into another crystal's structure, and relaxing or resizing it with learned potentials"}, "ground_state": {"method": "r²SCAN+rVV10", "program": "our DFT code", "energy_above_hull_meV_per_atom": 0, "magnetic_order": "ferromagnetic", "kind_of_order_is_decided_in_this_method": false}, "notes_on_the_results": {"notes": ["Part of Eu 5d lies far down, among the s bands, which pull its lower mark down to −15.0 eV, and can pull its centre too, which comes out at −5.77 eV, so neither is given as a value.", "Within 1.5 eV of the Fermi level the density of states, per eV and atom and averaged over about 0.1 eV, is highest (3.99) at −0.50 eV. It stays above half of that from −0.58 to −0.38 eV. Within 1.5 eV of the Fermi level it is lowest (0.000) at the upper end of that range.", "The remaining notes are on the crystal's structure and ground state.", "The magnetic order is undecided, since the lowest states are too close to rank with confidence.", "r²SCAN puts europium's filled 4f states too high, which often closes a gap, and then makes its magnetic order unreliable. In that functional the crystal's electrons nearly fill whole bands, so the real one may well be a semiconductor.", "r²SCAN+rVV10 can choose the wrong magnetic order in a metal."]}, "run_times": {"this_property": ["Our DFT code, r²SCAN+rVV10 single point with density of states (14 atoms, 180 k-points, 1,089-point k-mesh for the density of states, spin-polarised): 3.2 min on 16 vCPUs (Intel Xeon)."]}}